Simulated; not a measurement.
{"formula": "MgAl4S7", "space_group": "Pmn2_1", "property": "dielectric response", "method": {"name": "r²SCAN perturbation theory, at 0 K", "program": "dft", "known_error": "In our tests against measurements, in r²SCAN, electronic permittivities of main-group and closed-shell compounds were typically 4% too high (65 crystals), and static ones under 20 were 4% off (85, mostly measured at room temperature)."}, "notes": ["The indices and the reflectance, at normal incidence, hold well below the gap and above the vibrations, and the polarisability is by Clausius and Mossotti's relation. A single permittivity is a mean over directions, and the single index and the reflectance follow from the mean electronic permittivity. The principal indices are listed lowest first, and the birefringence is their spread.", "Tensors have x along a and y in the plane of a and b, and a Born tensor is that of the atom at its site's listed position, with a row for each direction of the field. An element's sites are numbered in the structure's order.", "The listed frequencies are harmonic, at Γ and transverse, with each degenerate set given once. Stability away from Γ wasn't calculated.", "The static permittivity is for a cell that keeps its shape, so it leaves out any part from a piezoelectric strain.", "The remaining notes are on the crystal's structure and ground state.", "The gap in r²SCAN is typically 20 to 30% too narrow, by our tests."], "values": {"static_permittivity": 7.87, "electronic_permittivity": 4.09, "ionic_permittivity": 3.79, "refractive_index": 2.02, "principal_refractive_indices": [1.995, 2.009, 2.061], "birefringence": 0.066, "reflectance_below_the_gap": 0.114, "electronic_polarisability_Å3_per_formula_unit": 34.6, "static_permittivity_tensor": [[9.03, 0, 0], [0, 7.79, 0], [0, 0, 6.8]], "electronic_permittivity_tensor": [[4.25, 0, 0], [0, 4.03, 0], [0, 0, 3.98]], "born_charges_e": [{"site": "Mg", "mean": 2.19, "tensor": [[2.77, 0, 0], [0, 2.27, 0.45], [0, 0.45, 1.52]]}, {"site": "Al1", "mean": 2.48, "tensor": [[2.42, -0.31, -0.42], [0.16, 2.88, -0.29], [0.36, -0.07, 2.15]]}, {"site": "Al2", "mean": 2.54, "tensor": [[2.59, 0.23, 0.17], [-0.33, 2.2, 0.07], [-0.64, 0.31, 2.83]]}, {"site": "S1", "mean": -1.65, "tensor": [[-2.4, 0, 0], [0, -1.47, 0.01], [0, -0.03, -1.08]]}, {"site": "S2", "mean": -1.77, "tensor": [[-1.89, 0, 0.67], [-0.09, -1.36, 0.3], [0.66, 0.23, -2.05]]}, {"site": "S3", "mean": -1.78, "tensor": [[-1.97, 0.23, -0.1], [0.27, -2.33, -0.05], [-0.13, -0.03, -1.05]]}, {"site": "S4", "mean": -1.74, "tensor": [[-1.33, -0.48, -0.33], [-0.34, -1.79, 0.17], [-0.37, -0.02, -2.11]]}], "infrared_active_frequencies_cm-1": [59, 84, 86, 100, 100, 113, 116, 119, 134, 144, 147, 153, 155, 166, 167, 169, 177, 191, 200, 203, 205, 211, 229, 235, 235, 258, 264, 308, 313, 333, 335, 343, 350, 361, 382, 397, 398, 412, 424, 425, 428, 439, 446, 453, 466, 472, 476, 479, 483, 488, 490, 533], "permittivity_that_each_adds": [0.18, 0.08, 0.16, 0.18, 0.0, 0.12, 0.06, 0.04, 0.1, 0.02, 0.2, 0.01, 0.07, 0.06, 0.24, 0.08, 0.02, 0.16, 0.07, 0.2, 0.02, 0.08, 0.02, 0.03, 0.0, 0.06, 0.04, 0.0, 0.0, 0.07, 0.01, 0.01, 0.07, 0.01, 0.0, 0.13, 0.1, 0.07, 0.17, 0.13, 0.0, 0.08, 0.06, 0.26, 0.02, 0.01, 0.08, 0.01, 0.01, 0.1, 0.08, 0.0], "other_optical_frequencies_cm-1": [55, 93, 99, 125, 159, 174, 191, 201, 228, 259, 366, 396, 403, 419, 467, 473, 491], "highest_polar_longitudinal_frequency_cm-1": 534}, "structure": {"cell": {"a": 15.02, "b": 6.208, "c": 6.127}, "sites": [["Mg", "2a", 0, 0.0545, 0], ["Al", "4b", 0.1195, 0.6416, 0.1253], ["Al", "4b", 0.2465, 0.8507, 0.637], ["S", "2a", 0, 0.7845, 0.2869], ["S", "4b", 0.1146, 0.7602, 0.7809], ["S", "4b", 0.1187, 0.2899, 0.2061], ["S", "4b", 0.2436, 0.8026, 0.2633]], "relaxed_in": "r²SCAN", "starting_structure": "a guess, made by putting other elements into another crystal's structure, and relaxing or resizing it with learned potentials"}, "ground_state": {"method": "r²SCAN", "program": "dft", "energy_above_hull_meV_per_atom": 83, "magnetic_order": "none"}, "notes_on_the_results": {"notes": ["Of the 3.79 that the ions add to the mean permittivity, 0.26 comes from the vibration at 453 cm⁻¹ (kinetic energy 50% Al and 50% S). The lowest vibration that adds 0.1 or more is at 59 cm⁻¹ (70% S and 30% Al), and adds 0.18. The polar vibrations' mean frequency, weighted by what each adds and taken over inverse squares, is 146 cm⁻¹.", "The lowest optical vibration's kinetic energy is 64% S and 36% Al, and the highest one's 63% Al and 37% S."]}, "run_times": {"this_property": ["r²SCAN DFPT Γ-point phonons, permittivity and Born charges with their ground state (24 atoms, 18 k-points, further k-points of its own for the field's response): 2.0 min on 16 vCPUs (Intel Xeon)."]}}